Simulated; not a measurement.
{"material": "Pnma Ca₃SiO(100) on R3m BaTiO₃(11-20)", "family": "junctions of semiconductors and insulators", "design": {"substrate": "BaTiO3 R3m", "film": "Ca3SiO", "fit": 1}, "method": "One abrupt interface between two stoichiometric slabs in vacuum, at 0 K, with the film strained to the substrate. Indices are on the axes of each space group's standard setting. Each crystal was relaxed beforehand in r²SCAN+rVV10 in VASP. The learned potential PET-MAD ranked its faces and endings, and with D3 chose the arrangement, and but for magnetic metals and some other magnets set the film's thinning and inner displacements and each slab's far face, which DFT holds as they are. r²SCAN+rVV10 in our DFT code (PAW, 480 eV, dipole correction) relaxed up to 6 Å on each side of the interface, and the same atoms of each slab alone, for up to three pairs of endings. The values are those of the pair with the highest work of separation less the cost of its two cuts, which is the potential's less what the bare slabs gain in DFT. Band edges are those of the unstrained bulk crystals in HSE06, plus any spin–orbit shift from r²SCAN in VASP, lined up by the atoms' potentials in each slab's middle, and followed to the interface along any field there.", "check_against_measurements": {"summary": "The valence offsets were compared with published measurements on 103 pairs, whatever face was measured, and the conduction offsets on 40, many of them derived from measured gaps. They were 0.91 and 0.93 eV off (root mean square). Half of the valence offsets were within 0.38 eV, but 19 missed by over 1 eV, and the worst by 3.9 eV. Sorted afterwards, those with a face that is said to be made neutral by a partly filled plane, or with a warning of a field, did no better than predicting no change, and those with a gap of over 6 eV were about 1.2 eV off. The work and the dipole are unchecked. About a fifth of the library was added after this comparison: most of its magnets, ordered alloys and semimetals, every crystal of over 24 atoms, and those with Pr, Nd or a noble gas.", "properties": {"valence offset": {"bar": "missed, with a mean error in a change of 0.92 eV, against a bar of 0.35 and 1.76 for predicting no change", "least_change_taken_as_resolved": "0.95 eV"}, "conduction offset": {"bar": "missed, with a mean error in a change of 0.70 eV, against a bar of 0.35 and 1.42 for predicting no change", "least_change_taken_as_resolved": "0.95 eV"}}}, "warnings": ["Nothing tests how far the two crystals would react in time, or whether this interface could be grown. Other faces, endings or oxygen contents can give very different values."], "caution": "Some of these results are doubtful; see the notes after them.", "substrate": {"formula": "BaTiO3", "space_group": "R3m", "lattice_lengths_A": [5.654, 5.654, 6.944], "face": "(11-20)", "cells_in_the_ending": 1, "outer_planes_before_relaxing": "O, BaTiO at 1.4 Å, O₂ at 2.8 Å (the cut goes through a plane of O₂, and leaves it partly filled, with O)", "on_the_relaxed_bare_face": "each element's outermost atom lies at a depth of 0.0 Å for O, 1.0 Å for Ba and 1.2 Å for Ti", "hse06_gap_eV": 3.67, "r2scan_rvv10_gap_without_spin_orbit_coupling_eV": 2.6, "spin_orbit_coupling_included": true, "bare_ionisation_energy_eV": 7.01, "bare_electron_affinity_eV": 3.35}, "film": {"formula": "Ca3SiO", "space_group": "Pnma", "lattice_lengths_A": [6.632, 9.374, 6.652], "face": "(100)", "cells_in_the_ending": 1, "outer_planes_before_relaxing": "Ca₂, Ca₂Si₂O₂ at 1.7 Å (the cut goes through a plane of Ca₄, and leaves it partly filled, with Ca₂)", "on_the_relaxed_bare_face": "each element's outermost atom lies at a depth of 0.0 Å for Ca, 1.2 Å for O and 1.3 Å for Si", "note": "The lattice lengths are the unstrained crystal's, and the bare levels the strained film's.", "hse06_gap_eV": 0.55, "r2scan_rvv10_gap_without_spin_orbit_coupling_eV": 0.27, "spin_orbit_coupling_included": false, "bare_ionisation_energy_eV": 2.22, "bare_electron_affinity_eV": 1.66}, "fit": "1 cell of Ca₃SiO(100) on 3 of BaTiO₃(11-20), with [001] along [0001], in 68.0 Å² and 175 atoms; the film is strained by +4.5% and +4.4% in the plane and −1.6% along its normal", "values": {"valence_offset_eV": 3.53, "conduction_offset_eV": 0.42, "work_of_separation_J_per_m2": 1.06, "shortest_distance_across_A": 2.11, "interface_dipole_eV": -1.26, "alignment": "staggered (type II), with the lower conduction edge in BaTiO₃ and the higher valence edge in Ca₃SiO"}, "standard_errors": {"work_of_separation_J_per_m2": 0.03, "valence_offset_eV": 0.2, "conduction_offset_eV": 0.2, "interface_dipole_eV": 0.2}, "definitions": {"valence_offset_eV": "The film's valence edge less the substrate's.", "conduction_offset_eV": "The film's conduction edge less the substrate's.", "work_of_separation_J_per_m2": "The energy to part the interface into two relaxed slabs, with the film still strained.", "shortest_distance_across_A": "The shortest distance between an atom of the substrate and one of the film.", "interface_dipole_eV": "How far joining raises the film's levels against the substrate's, from where a common vacuum level puts them.", "standard_errors": "Rough allowances for tied endings, a field in a slab, charge in r²SCAN's bands or a semimetal's gap on the k-mesh. They aren't statistical, and leave out the method's own error."}, "search": ["the learned potential PET-MAD, with D3's dispersion, relaxed 64 placings of 3 pairs of endings, and has a work of separation of 1.26 J/m² for this one", "BaTiO₃ ends, before relaxing and in one cell of its face, in O, BaTiO at 1.4 Å, O₂ at 2.8 Å (the cut goes through a plane of O₂, and leaves it partly filled, with O)", "Ca₃SiO ends, before relaxing and in one cell of its face, in Ca₂, Ca₂Si₂O₂ at 1.7 Å (the cut goes through a plane of Ca₄, and leaves it partly filled, with Ca₂)"], "other_endings": ["in the same DFT with Ca₃SiO ending in Ca₂, Ca₂Si₂O₂ at 1.6 Å (the cut goes through a plane of Ca₄, and leaves it partly filled, with Ca₂), which ranks 0.00 J/m² behind: valence offset +3.53 eV, conduction offset +0.41 eV, dipole −1.24 eV and work of separation 1.01 J/m², with a bare ionisation energy of 2.25 eV for Ca₃SiO and Ca–O nearest across (its joined cell's furthest atom, of O, moved 2.13 Å; less sure, for a field in a slab, charge in r²SCAN's own bands and a rearranged joined cell)", "in the same DFT with Ca₃SiO ending in another arrangement of the same planes, which ranks 0.03 J/m² behind: valence offset +3.51 eV, conduction offset +0.40 eV, dipole −1.24 eV and work of separation 1.03 J/m², with a bare ionisation energy of 2.26 eV for Ca₃SiO and Ca–O nearest across (its joined cell's furthest atom, of O, moved 2.15 Å; less sure, for a field in a slab, charge in r²SCAN's own bands and a rearranged joined cell)", "another pair of endings ties with the first, in this ranking or in the potential's alone, so its values could have come first"], "bonding": "shortest distance across 2.11 Å (Ca–O, the film's atom first); contacts within 1.17 times their covalent radii and 0.7 Å of both atoms' shortest: Ca–O 7.4 per nm² at 2.11–2.42 Å", "structure": {"cell_A": [[4.017, 5.664, 0.0], [-7.988, 5.664, 0.0], [0.0, 0.0, 56.0]], "symbols": "O Ba Ti O O O Ba Ti O O O Ba Ti O O O Ba Ti O O O Ba Ti O O O Ba Ti O O O Ba Ti O O O Ba Ti O O O Ba Ti O O O Ba Ti O O O Ba Ti O O O Ba Ti O O O Ba Ti O O O Ba Ti O O O Ba Ti O O O Ba Ti O O O Ba Ti O O O Ba Ti O O O Ba Ti O O O Ba Ti O O O Ba Ti O O Ca Ca Si Ca O O Ca Si Ca Ca Ca Ca Si Ca O O Ca Si Ca Ca Ca Ca Si Ca O O Ca Si Ca Ca Ca Ca Si Ca O O Ca Si Ca Ca Ca Ca Si Ca O O Ca Si Ca Ca Ca Ca Si Ca O O Ca Si Ca Ca Ca Ca Si Ca O O Ca Si Ca Ca", "substrate_atoms": 105, "positions_from_the_learned_potential_A": [[-2.01, 9.9, 6.52], [-4.01, 5.64, 7.55], [-1.98, 8.7, 7.77], [-0.03, 8.33, 7.69], [-2.02, 9.82, 9.18], [-2.03, 6.91, 9.03], [0.02, 8.49, 10.55], [-1.93, 5.74, 10.49], [-4.06, 5.61, 10.49], [-2.02, 7.0, 11.91], [-2.02, 9.83, 11.95], [-3.99, 5.66, 13.34], [-1.94, 8.55, 13.34], [-0.05, 8.44, 13.34], [-2.02, 9.83, 14.74], [-2.02, 7.0, 14.77], [0.02, 8.49, 16.17], [-1.95, 5.72, 16.17], [-4.05, 5.6, 16.17], [-2.02, 7.0, 17.56], [-2.02, 9.83, 17.6], [-3.99, 5.66, 19.0], [-1.94, 8.55, 19.0], [-0.05, 8.44, 19.0], [-2.01, 9.82, 20.46], [-2.02, 7.0, 20.53], [-0.01, 8.44, 21.77], [-1.95, 5.66, 21.82], [-4.06, 5.56, 21.9], [-2.07, 6.84, 23.46], [-2.04, 9.77, 23.39], [-4.06, 5.53, 24.88], [-1.89, 8.44, 24.61], [-0.0, 8.26, 24.66], [-2.12, 9.22, 26.23], [1.98, 4.23, 6.52], [4.0, 5.64, 7.55], [2.0, 3.03, 7.77], [-4.03, 8.33, 7.69], [1.97, 4.16, 9.18], [-6.03, 6.91, 9.03], [-3.98, 8.49, 10.55], [-5.93, 5.74, 10.49], [3.94, 5.61, 10.49], [-6.03, 7.0, 11.91], [1.97, 4.17, 11.95], [-3.97, 11.33, 13.34], [-5.94, 8.55, 13.34], [-4.05, 8.44, 13.34], [1.97, 4.17, 14.74], [-6.03, 7.0, 14.77], [-3.98, 8.49, 16.17], [-5.95, 5.72, 16.17], [3.95, 5.6, 16.17], [-6.03, 7.0, 17.56], [1.97, 4.17, 17.6], [-3.97, 11.33, 19.0], [-5.94, 8.55, 19.0], [-4.05, 8.44, 19.0], [1.97, 4.19, 20.43], [-6.0, 6.99, 20.5], [-3.97, 8.43, 21.83], [-5.94, 5.69, 21.82], [3.95, 5.57, 21.89], [-6.05, 6.89, 23.32], [1.99, 4.11, 23.19], [-3.97, 11.25, 24.63], [1.96, 2.93, 24.54], [-4.17, 8.17, 24.81], [2.08, 4.18, 25.88], [-2.03, 4.23, 6.52], [-0.0, 5.64, 7.55], [-2.0, 3.03, 7.77], [-0.04, 2.67, 7.69], [-2.03, 4.16, 9.18], [1.97, 6.91, 9.03], [0.0, 2.82, 10.55], [2.07, 5.74, 10.49], [-0.06, 5.61, 10.49], [1.98, 7.0, 11.91], [-2.03, 4.17, 11.95], [0.01, 5.66, 13.34], [-1.95, 2.89, 13.34], [-0.06, 2.77, 13.34], [-2.03, 4.17, 14.74], [1.98, 7.0, 14.77], [0.0, 2.83, 16.17], [2.05, 5.72, 16.17], [-0.05, 5.6, 16.17], [1.98, 7.0, 17.56], [-2.03, 4.17, 17.6], [0.01, 5.66, 19.0], [-1.95, 2.89, 19.0], [-0.06, 2.77, 19.0], [-2.02, 4.2, 20.41], [1.98, 7.01, 20.51], [0.02, 2.78, 21.75], [2.04, 5.67, 21.8], [-0.05, 5.59, 21.91], [1.99, 6.85, 23.39], [-2.02, 4.05, 23.1], [0.03, 5.53, 24.9], [-1.96, 2.88, 24.42], [-0.03, 2.64, 24.62], [-2.02, 4.14, 25.73], [-6.27, 6.56, 49.48], [-0.94, 5.64, 49.45], [0.47, 3.27, 48.15], [-1.48, 9.08, 48.19], [-3.39, 10.61, 48.3], [0.22, 7.23, 48.27], [2.29, 5.89, 48.21], [-3.6, 6.01, 48.14], [-2.39, 3.26, 46.94], [-6.86, 6.15, 46.48], [-0.71, 6.32, 46.42], [-4.52, 8.72, 46.86], [2.35, 6.11, 45.02], [-3.79, 5.83, 45.01], [-5.62, 7.5, 44.99], [-1.63, 4.66, 44.99], [0.54, 3.5, 45.0], [-1.66, 8.95, 44.99], [-2.51, 3.08, 43.45], [-6.83, 6.16, 43.45], [-0.83, 6.16, 43.34], [-4.48, 8.75, 43.35], [0.37, 3.26, 41.78], [-1.46, 9.16, 41.76], [-3.62, 10.34, 41.77], [0.37, 7.5, 41.77], [2.21, 5.85, 41.77], [-3.63, 6.08, 41.74], [-2.44, 3.19, 40.19], [-6.77, 6.26, 40.18], [-0.77, 6.26, 40.08], [-4.43, 8.85, 40.08], [2.37, 6.08, 38.52], [-3.79, 5.85, 38.51], [-5.63, 7.5, 38.5], [-1.63, 4.67, 38.5], [0.53, 3.49, 38.5], [-1.62, 8.92, 38.48], [-2.51, 3.08, 36.92], [-6.83, 6.16, 36.92], [-0.83, 6.16, 36.81], [-4.48, 8.75, 36.82], [0.37, 3.26, 35.25], [-1.46, 9.16, 35.23], [-3.62, 10.34, 35.24], [0.37, 7.5, 35.24], [2.21, 5.85, 35.24], [-3.63, 6.08, 35.22], [-2.44, 3.19, 33.66], [-6.77, 6.26, 33.65], [-0.77, 6.26, 33.55], [-4.43, 8.85, 33.55], [2.38, 6.06, 32.11], [-3.82, 5.86, 31.95], [-5.6, 7.52, 32.04], [-1.67, 4.68, 32.06], [0.53, 3.5, 31.96], [-1.59, 8.9, 32.04], [-2.61, 2.97, 30.65], [-6.7, 6.29, 30.02], [-0.9, 6.12, 30.06], [-4.4, 8.82, 30.39], [0.41, 3.38, 28.97], [-1.45, 9.16, 28.48], [-3.74, 10.26, 28.77], [0.52, 7.65, 28.8], [2.2, 5.84, 28.81], [-3.71, 6.12, 28.75], [-2.21, 3.64, 27.78], [-4.33, 8.73, 27.14]], "relaxed_positions_A": [[-2.01, 9.9, 6.52], [-4.01, 5.64, 7.55], [-1.98, 8.7, 7.77], [-0.03, 8.33, 7.69], [-2.02, 9.82, 9.18], [-2.03, 6.91, 9.03], [0.02, 8.49, 10.55], [-1.93, 5.74, 10.49], [-4.06, 5.61, 10.49], [-2.02, 7.0, 11.91], [-2.02, 9.83, 11.95], [-3.99, 5.66, 13.34], [-1.94, 8.55, 13.34], [-0.05, 8.44, 13.34], [-2.02, 9.83, 14.74], [-2.02, 7.0, 14.77], [0.02, 8.49, 16.17], [-1.95, 5.72, 16.17], [-4.05, 5.6, 16.17], [-2.02, 7.0, 17.56], [-2.02, 9.83, 17.6], [-3.99, 5.66, 19.0], [-1.94, 8.55, 19.0], [-0.05, 8.44, 19.0], [-2.0, 9.84, 20.45], [-2.02, 7.02, 20.51], [-0.02, 8.44, 21.78], [-2.01, 5.65, 21.8], [-4.02, 5.58, 21.89], [-2.06, 6.85, 23.47], [-2.04, 9.78, 23.38], [-4.05, 5.53, 24.82], [-1.93, 8.45, 24.6], [-0.0, 8.29, 24.64], [-2.12, 9.23, 26.24], [1.98, 4.23, 6.52], [4.0, 5.64, 7.55], [2.0, 3.03, 7.77], [-4.03, 8.33, 7.69], [1.97, 4.16, 9.18], [-6.03, 6.91, 9.03], [-3.98, 8.49, 10.55], [-5.93, 5.74, 10.49], [3.94, 5.61, 10.49], [-6.03, 7.0, 11.91], [1.97, 4.17, 11.95], [-3.97, 11.33, 13.34], [-5.94, 8.55, 13.34], [-4.05, 8.44, 13.34], [1.97, 4.17, 14.74], [-6.03, 7.0, 14.77], [-3.98, 8.49, 16.17], [-5.95, 5.72, 16.17], [3.95, 5.6, 16.17], [-6.03, 7.0, 17.56], [1.97, 4.17, 17.6], [-3.97, 11.33, 19.0], [-5.94, 8.55, 19.0], [-4.05, 8.44, 19.0], [1.99, 4.21, 20.42], [-6.0, 7.01, 20.48], [-3.98, 8.43, 21.82], [-6.0, 5.69, 21.81], [4.0, 5.6, 21.88], [-6.02, 6.91, 23.34], [2.02, 4.13, 23.18], [-3.95, 11.28, 24.66], [1.97, 2.95, 24.52], [-4.13, 8.19, 24.79], [2.09, 4.17, 25.89], [-2.03, 4.23, 6.52], [-0.0, 5.64, 7.55], [-2.0, 3.03, 7.77], [-0.04, 2.67, 7.69], [-2.03, 4.16, 9.18], [1.97, 6.91, 9.03], [0.0, 2.82, 10.55], [2.07, 5.74, 10.49], [-0.06, 5.61, 10.49], [1.98, 7.0, 11.91], [-2.03, 4.17, 11.95], [0.01, 5.66, 13.34], [-1.95, 2.89, 13.34], [-0.06, 2.77, 13.34], [-2.03, 4.17, 14.74], [1.98, 7.0, 14.77], [0.0, 2.83, 16.17], [2.05, 5.72, 16.17], [-0.05, 5.6, 16.17], [1.98, 7.0, 17.56], [-2.03, 4.17, 17.6], [0.01, 5.66, 19.0], [-1.95, 2.89, 19.0], [-0.06, 2.77, 19.0], [-2.02, 4.22, 20.4], [1.99, 7.03, 20.49], [0.02, 2.78, 21.75], [1.99, 5.67, 21.79], [-0.01, 5.61, 21.9], [2.01, 6.86, 23.4], [-2.02, 4.06, 23.09], [0.01, 5.56, 24.83], [-1.97, 2.89, 24.42], [-0.01, 2.68, 24.59], [-2.02, 4.13, 25.73], [-6.24, 6.55, 49.51], [-0.91, 5.62, 49.48], [0.5, 3.26, 48.17], [-1.44, 9.07, 48.22], [-3.36, 10.59, 48.32], [0.25, 7.22, 48.29], [2.33, 5.88, 48.23], [-3.57, 5.99, 48.17], [-2.36, 3.25, 46.96], [-6.82, 6.14, 46.5], [-0.68, 6.3, 46.44], [-4.49, 8.71, 46.88], [2.38, 6.09, 45.05], [-3.76, 5.82, 45.03], [-5.59, 7.48, 45.01], [-1.6, 4.65, 45.01], [0.57, 3.48, 45.02], [-1.63, 8.93, 45.02], [-2.47, 3.07, 43.48], [-6.8, 6.15, 43.47], [-0.8, 6.15, 43.37], [-4.45, 8.73, 43.37], [0.4, 3.24, 41.8], [-1.43, 9.14, 41.79], [-3.59, 10.32, 41.79], [0.41, 7.49, 41.79], [2.24, 5.84, 41.79], [-3.6, 6.07, 41.77], [-2.4, 3.17, 40.21], [-6.74, 6.25, 40.21], [-0.73, 6.25, 40.1], [-4.4, 8.84, 40.1], [2.4, 6.07, 38.54], [-3.76, 5.84, 38.53], [-5.6, 7.49, 38.52], [-1.6, 4.66, 38.52], [0.56, 3.48, 38.52], [-1.58, 8.91, 38.5], [-2.47, 3.07, 36.95], [-6.8, 6.15, 36.94], [-0.8, 6.15, 36.84], [-4.45, 8.73, 36.84], [0.4, 3.24, 35.28], [-1.43, 9.14, 35.26], [-3.59, 10.32, 35.26], [0.41, 7.49, 35.26], [2.24, 5.84, 35.26], [-3.6, 6.07, 35.24], [-2.4, 3.17, 33.68], [-6.74, 6.25, 33.68], [-0.73, 6.25, 33.57], [-4.4, 8.84, 33.58], [2.41, 6.05, 32.09], [-3.77, 5.87, 32.0], [-5.57, 7.49, 32.05], [-1.63, 4.66, 32.06], [0.54, 3.45, 32.02], [-1.57, 8.89, 32.03], [-2.64, 2.99, 30.66], [-6.65, 6.19, 30.08], [-0.85, 6.14, 30.1], [-4.41, 8.8, 30.4], [0.43, 3.25, 29.05], [-1.45, 9.13, 28.46], [-3.73, 10.22, 28.79], [0.56, 7.64, 28.82], [2.24, 5.84, 28.83], [-3.68, 6.11, 28.8], [-2.18, 3.66, 27.79], [-4.31, 8.72, 27.14]], "largest_force_eV_per_A": 0.062}, "notes_on_the_results": {"warnings": ["The slab of BaTiO₃ carries a field, by which its levels are put 0.19 eV lower at the interface than in its middle. The values are less sure for that.", "BaTiO₃'s bare levels, and so the dipole, are those of its partly filled plane, and may be far from a real surface's. So may the line-up, where the crystals hardly bond.", "The slab of Ca₃SiO carries a field, by which its levels are put 0.15 eV higher at the interface than in its middle. The values are less sure for that.", "In the slab of Ca₃SiO, the elements' potentials have shifted from the bulk's by amounts that differ by 0.32 eV, and their mean places its edges.", "Ca₃SiO's bare levels, and so the dipole, are those of its partly filled plane, and may be far from a real surface's. So may the line-up, where the crystals hardly bond.", "In r²SCAN's narrower gaps the two crystals' bands overlap, so charge that passes between them may make the offsets too small."]}, "run_times": ["structure search with the learned potential PET-MAD and D3 (175 atoms): 662 s on 16 vCPUs (AMD EPYC).", "r²SCAN+rVV10 potentials and edges of a bulk crystal in our DFT code, 2 runs (5 to 20 atoms): 6 to 8 s each on 16 vCPUs (AMD EPYC, Intel Xeon).", "HSE06 band edges of a bulk crystal in our DFT code (5 atoms): 6 s on 16 vCPUs (AMD EPYC).", "HSE06 band edges of a bulk crystal in our DFT code (20 atoms): 9 s on 60 vCPUs (AMD EPYC).", "r²SCAN+rVV10 relaxation of a slab in our DFT code, 7 runs (70 to 175 atoms): 61 to 1,761 s each on 16 vCPUs (AMD EPYC).", "r²SCAN+rVV10 single point of a slab in our DFT code, 7 runs (70 to 175 atoms): 37 to 225 s each on 16 vCPUs (AMD EPYC, Intel Xeon)."]}